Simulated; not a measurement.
{"formula": "Ca2La3Sb3O14", "space_group": "R-3m", "property": "phonon spectrum", "method": {"name": "harmonic phonons by finite displacements in r²SCAN", "program": "The DFT code for the forces and phonopy 4.13 for the interpolation, with our own scripts for the force constants and sums", "known_error": "In our tests of r²SCAN on insulators without moments, the highest optical frequency at Γ, without any longitudinal shift, was typically 1.3% from the measured one (91 crystals) and the entropy at 298 K 1.2% (62), with nine in ten within about 6 and 4%, but one soft polar mode was 30% too low."}, "notes": ["The force constants are from frozen waves at 4 distinct wavevectors, on a superlattice that is at least 15 Å across.", "The LO–TO splitting is from Born charges and ε∞ found by perturbation theory with r²SCAN.", "The sums over the modes are given whether or not the crystal survives to each temperature, and leave out anharmonicity and thermal expansion.", "An instability between the calculated wavevectors could be missed, as could a weak one to a uniform strain.", "The Debye temperature is that of a Debye spectrum with the same mean frequency, and can lie far from the usual one, which rests on the sound waves.", "The dispersion's lines are in the reciprocal axes of the conventional cell, and run from Γ up to the wave that doubles the primitive cell. A point with * is interpolated, which is least sure for the lowest branches, and can make a real mode imaginary. At ζ = 0 the longitudinal modes have their shift for that direction.", "Wavevectors q are in the reciprocal axes of the conventional cell.", "The values leave out spin–orbit coupling.", "The remaining notes are on the crystal's structure and ground state.", "The gap in r²SCAN is typically 20 to 30% too narrow, by our tests."], "structure": {"cell": {"a": 7.602, "c": 18.312}, "sites": [["Ca", "3a", 0, 0, 0], ["Ca", "3b", 0, 0, 0.5], ["La", "9d", 0.5, 0, 0.5], ["Sb", "9e", 0.5, 0, 0], ["O", "6c", 0, 0, 0.1214], ["O", "18h", 0.1328, 0.8672, 0.6814], ["O", "18h", 0.1532, 0.8468, 0.4393]], "relaxed_in": "r²SCAN", "starting_structure": "a guess, made by putting other elements into another crystal's structure, and relaxing or resizing it with learned potentials"}, "values": {"has_imaginary_modes": false, "highest_frequency_cm-1": 754, "optical_frequencies_at_gamma_cm-1": [58, 58, 85, 103, 109, 109, 116, 116, 147, 147, 157, 175, 175, 176, 194, 194, 200, 200, 200, 225, 243, 243, 282, 294, 295, 295, 299, 299, 304, 310, 315, 315, 315, 346, 346, 353, 353, 369, 369, 386, 386, 392, 395, 415, 415, 425, 444, 468, 494, 494, 494, 544, 565, 565, 611, 611, 623, 657, 657, 684, 687, 741, 741], "frequencies_at_zone_boundary_cm-1": {"q = (1/2, 0, 1/2)": [62, 68, 76, 78, 82, 114, 116, 124, 126, 140, 141, 149, 153, 162, 166, 169, 171, 171, 184, 204, 209, 211, 216, 238, 252, 268, 271, 282, 287, 301, 303, 314, 315, 319, 324, 332, 338, 365, 366, 369, 370, 378, 381, 384, 390, 392, 396, 425, 434, 465, 494, 496, 500, 517, 551, 571, 577, 612, 616, 652, 653, 660, 668, 716, 748, 748], "q = (0, 1/2, 1)": [64, 77, 89, 93, 107, 108, 112, 116, 128, 134, 141, 155, 155, 162, 164, 164, 166, 177, 182, 205, 212, 224, 242, 245, 251, 253, 262, 264, 273, 296, 306, 316, 316, 320, 337, 341, 342, 346, 349, 356, 371, 377, 383, 386, 391, 396, 396, 424, 433, 461, 488, 490, 509, 517, 554, 567, 583, 588, 616, 639, 665, 665, 691, 718, 742, 751], "q = (0, 0, 3/2)": [80, 80, 90, 90, 92, 92, 95, 110, 114, 114, 140, 140, 147, 151, 175, 175, 178, 186, 186, 195, 195, 231, 252, 252, 254, 259, 275, 284, 284, 301, 308, 314, 314, 316, 318, 318, 331, 331, 362, 362, 368, 368, 384, 384, 403, 403, 409, 409, 430, 453, 481, 507, 507, 510, 544, 571, 571, 606, 606, 656, 656, 676, 684, 733, 743, 743]}, "dispersion_cm-1": {"(ζ, 0, 0)": {"ζ = 0": [0, 0, 0, 58, 60, 85, 103, 109, 111, 116, 118, 147, 152, 157, 175, 176, 176, 194, 198, 200, 200, 200, 225, 243, 254, 282, 294, 295, 295, 299, 300, 304, 310, 315, 315, 346, 346, 353, 353, 355, 369, 386, 386, 392, 395, 409, 415, 425, 444, 468, 494, 494, 494, 512, 544, 565, 565, 611, 623, 646, 657, 684, 687, 700, 741, 741], "ζ = 3/4*": [70, 73, 76, 83, 95, 103, 114, 121, 122, 128, 135, 141, 151, 152, 162, 163, 178, 185, 195, 197, 207, 212, 235, 251, 255, 268, 270, 277, 284, 293, 307, 314, 318, 318, 328, 332, 336, 341, 357, 362, 369, 373, 379, 384, 399, 400, 403, 420, 432, 459, 486, 499, 506, 508, 557, 561, 586, 592, 612, 642, 658, 674, 703, 711, 745, 746], "ζ = 3/2": [64, 77, 89, 93, 107, 108, 112, 116, 128, 134, 141, 155, 155, 162, 164, 164, 166, 177, 182, 205, 212, 224, 242, 245, 251, 253, 262, 264, 273, 296, 306, 316, 316, 320, 337, 341, 342, 346, 349, 356, 371, 377, 383, 386, 391, 396, 396, 424, 433, 461, 488, 490, 509, 517, 554, 567, 583, 588, 616, 639, 665, 665, 691, 718, 742, 751]}, "(ζ, ζ, 0)": {"ζ = 0": [0, 0, 0, 58, 60, 85, 103, 109, 111, 116, 118, 147, 152, 157, 175, 176, 176, 194, 198, 200, 200, 200, 225, 243, 254, 282, 294, 295, 295, 299, 300, 304, 310, 315, 315, 346, 346, 353, 353, 355, 369, 386, 386, 392, 395, 409, 415, 425, 444, 468, 494, 494, 494, 512, 544, 565, 565, 611, 623, 646, 657, 684, 687, 700, 741, 741], "ζ = 1/3*": [65, 76, 85, 99, 106, 106, 110, 120, 135, 137, 143, 145, 148, 158, 159, 168, 172, 178, 190, 203, 209, 221, 227, 233, 244, 258, 271, 278, 292, 295, 298, 307, 326, 329, 330, 333, 335, 350, 358, 364, 374, 377, 384, 388, 389, 391, 392, 424, 434, 464, 491, 493, 508, 513, 555, 572, 572, 608, 634, 638, 639, 661, 678, 732, 732, 754], "ζ = 1/2": [64, 77, 89, 93, 107, 108, 112, 116, 128, 134, 141, 155, 155, 162, 164, 164, 166, 177, 182, 205, 212, 224, 242, 245, 251, 253, 262, 264, 273, 296, 306, 316, 316, 320, 337, 341, 342, 346, 349, 356, 371, 377, 383, 386, 391, 396, 396, 424, 433, 461, 488, 490, 509, 517, 554, 567, 583, 588, 616, 639, 665, 665, 691, 718, 742, 751]}, "(0, 0, ζ)": {"ζ = 0": [0, 0, 0, 58, 58, 85, 109, 109, 114, 116, 116, 147, 147, 157, 175, 175, 189, 194, 194, 200, 200, 225, 243, 243, 243, 285, 294, 295, 295, 299, 299, 305, 312, 315, 315, 315, 346, 346, 353, 353, 369, 369, 386, 386, 395, 415, 415, 422, 438, 468, 471, 494, 494, 494, 544, 565, 565, 611, 611, 657, 657, 684, 687, 724, 741, 741], "ζ = 3/4*": [48, 48, 73, 73, 82, 90, 107, 107, 116, 116, 119, 144, 144, 154, 180, 180, 187, 187, 195, 195, 205, 207, 247, 247, 247, 277, 286, 286, 297, 297, 311, 311, 311, 312, 317, 317, 338, 338, 356, 356, 370, 370, 385, 385, 399, 408, 408, 419, 434, 456, 479, 501, 501, 503, 544, 568, 568, 609, 609, 656, 656, 681, 684, 729, 742, 742], "ζ = 3/2": [80, 80, 90, 90, 92, 92, 95, 110, 114, 114, 140, 140, 147, 151, 175, 175, 178, 186, 186, 195, 195, 231, 252, 252, 254, 259, 275, 284, 284, 301, 308, 314, 314, 316, 318, 318, 331, 331, 362, 362, 368, 368, 384, 384, 403, 403, 409, 409, 430, 453, 481, 507, 507, 510, 544, 571, 571, 606, 606, 656, 656, 676, 684, 733, 743, 743]}}, "density_of_states": {"bin_width_cm-1": 40, "percent_of_modes": [0, 4, 7, 10, 8, 6, 7, 9, 8, 11, 4, 2, 6, 1, 4, 3, 5, 2, 4]}, "mean_frequency_cm-1": 338, "mean_frequency_by_element_cm-1": {"Ca": 222, "La": 136, "Sb": 237, "O": 419}, "debye_temperature_of_the_mean_frequency_K": 649, "widest_gap_cm-1": 27, "branch_groups": [{"branches": 49, "range_cm-1": [0, 444], "kinetic_energy_percent": {"O": 53, "La": 18, "Sb": 17, "Ca": 12}}, {"branches": 5, "range_cm-1": [453, 517], "kinetic_energy_percent": {"O": 92}}, {"branches": 12, "range_cm-1": [544, 754], "kinetic_energy_percent": {"O": 95}}], "zero_point_energy_meV_per_atom": 62.9, "vibrational_free_energy_meV_per_atom": {"50 K": 63, "100 K": 61, "200 K": 52, "298 K": 34, "600 K": -55, "1000 K": -230}, "vibrational_entropy_J_per_K_mol_atoms": {"50 K": 1.3, "100 K": 5.0, "200 K": 13.3, "298 K": 20.4, "600 K": 35.6, "1000 K": 47.8}, "isochoric_heat_capacity_J_per_K_mol_atoms": {"50 K": 3.0, "100 K": 8.2, "200 K": 15.8, "298 K": 19.6, "600 K": 23.3, "1000 K": 24.3}, "isochoric_specific_heat_at_298_K_J_per_g_K": 0.396, "mean_on_site_force_constant_N_per_m": {"Ca": 146, "La": 198, "Sb": 549, "O": 193}, "rms_displacement_along_one_axis_at_298_K_Å": {"Ca": 0.094, "La": 0.072, "Sb": 0.053, "O": 0.08}, "rms_displacement_along_one_axis_at_0_K_Å": {"Ca": 0.05, "La": 0.033, "Sb": 0.028, "O": 0.056}, "rms_displacement_by_axis_at_298_K_Å": {"Ca": {"c": 0.07, "perpendicular to c": 0.104}, "La": {"c": 0.087, "perpendicular to c": 0.063}, "Sb": {"c": 0.052, "perpendicular to c": 0.053}, "O": {"c": 0.082, "perpendicular to c": 0.078}}}, "ground_state": {"method": "r²SCAN", "program": "dft", "energy_above_hull_meV_per_atom": 0, "magnetic_order": "none"}, "notes_on_the_results": {"notes": ["The optical frequencies at Γ are without the shift of the longitudinal modes, which takes none above the highest.", "The zone's boundary is listed only where a wave doubles the cell. The softest mode there has 60% of its kinetic energy on La and 37% on Ca. Ca moves furthest."]}, "run_times": {"this_property": ["r²SCAN single point (22 atoms, 4×4×4 k-mesh): 15 s on 4 vCPUs (AMD EPYC).", "r²SCAN single point, 69 runs: from 13 s (22 atoms, 4×4×4 k-mesh) to 46 s (44 atoms, 32 k-points) on 16 vCPUs (AMD EPYC), summing to 29 min.", "r²SCAN DFPT permittivity and Born charges with their ground state (22 atoms, 3×3×3 k-mesh, further k-points of its own for the field's response): 21 s on 16 vCPUs (AMD EPYC).", "phonopy, phonon spectrum and thermal properties from given force constants (22 atoms): 4 s on 4 vCPUs (AMD EPYC).", "phonopy, phonon density of states from given force constants (22 atoms): 2 s on 4 vCPUs (AMD EPYC).", "phonopy, phonon dispersion from given force constants (22 atoms): 2 s on 4 vCPUs (AMD EPYC).", "Together these used 7.9 vCPU-hours."]}}